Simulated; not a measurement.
{"material": "Pnma Ni₃B(001) on I4/mmm Ba₂ZrS₄(001)", "family": "metals on semiconductors and insulators", "design": {"substrate": "Ba2ZrS4", "film": "Ni3B", "fit": 1}, "method": "One abrupt interface between two stoichiometric slabs in vacuum, at 0 K, with the film strained to the substrate. Indices are on the axes of each space group's standard setting. Each crystal was relaxed beforehand in r²SCAN+rVV10 in VASP. The learned potential PET-MAD ranked its faces and endings, and with D3 chose the arrangement, and but for magnetic metals and some other magnets set the film's thinning and inner displacements and each slab's far face, which DFT holds as they are. r²SCAN+rVV10 in our DFT code (PAW, 480 eV, dipole correction) relaxed up to 6 Å on each side of the interface, and the same atoms of each slab alone, for up to three pairs of endings. The values are those of the pair with the highest work of separation less the cost of its two cuts, which is the potential's less what the bare slabs gain in DFT. Band edges are those of the unstrained bulk crystals in HSE06, plus any spin–orbit shift from r²SCAN in VASP, lined up by the atoms' potentials in each slab's middle, and followed to the interface along any field there.", "check_against_measurements": {"summary": "The barriers were compared with published measurements on 249 pairs, whatever face was measured and with a pair's two barriers related by its measured gap, and were 0.45 eV off for electrons and 0.53 for holes (root mean square), with the largest misses on wide gaps. Their differences between two substrates under one metal beat predicting none, though for electrons only narrowly without the gaps of over 5 eV, but those between two metals on one substrate didn't: they were 0.44 eV off against 0.38, though 70% of those measured at 0.2 eV or more had the right sign. The works were compared with those of 62 pairs, mostly from liquid drops on ceramics or glass and then raised by 28% (the median by which the solid metals' calculated surface energies exceed their liquids' measured surface tensions), and were 0.76 J/m² too high on average, most of all on nitrides, SiC and diamond, and their differences were worse than predicting none (1.04 against 0.54 J/m²). The dipole is unchecked. Where two metals' barriers were calculated to differ by 0.65 eV or more, the measured difference was typically a third of that, so a ranking of metals is the calculation's, and may not hold in real contacts. The 25 electron barriers that were calculated at 0.6 eV or less, with 1.5 eV or more for holes, were 0.5 eV too low on average. About a fifth of the library was added after this comparison: most of its magnets, ordered alloys and semimetals, every crystal of over 24 atoms, and those with Pr, Nd or a noble gas. Eleven electron barriers with those metals, seven of them Cr's, were then 0.77 eV off, or 0.43 without Cr on BN, which was 2.2 eV too low. Three more were stopped unfinished.", "properties": {"electron barrier": {"bar": "missed, with an error in a change of substrate of 0.63 eV, against a bar of 0.40 and 1.31 for predicting no change", "least_change_taken_as_resolved": "0.65 eV"}, "hole barrier": {"bar": "missed, with an error in a change of substrate of 0.80 eV, against a bar of 0.40 and 1.71 for predicting no change", "least_change_taken_as_resolved": "0.8 eV"}}, "failed": {"a barrier's change between two metals on one substrate": "an error of 0.44 eV, against a bar of 0.40 and 0.38 for predicting no change", "work of separation": "an error in a change of 1.04 J/m², against a bar of 0.45 and 0.54 for predicting no change"}}, "known_limit": "Against measurements of liquid metals on crystals with a gap, this method's works of separation did worse than predicting no change. They are those of ideal, clean faces, and can be many times the measured ones, above all on diamond, SiC and nitrides. Our DFT code often warns that a k-mesh, which is shifted off Γ, lacks the crystal's symmetry. For 107 bulk crystals with that warning, the HSE06 gaps were within 0.1 eV of VASP's. Its effect on the slabs is untested.", "warnings": ["Nothing tests how far the two crystals would react in time, or whether this interface could be grown. Other faces, endings or oxygen contents can give very different values."], "caution": "Some of these results are doubtful; see the notes after them.", "substrate": {"formula": "Ba2ZrS4", "space_group": "I4/mmm", "lattice_lengths_A": [4.958, 4.958, 15.764], "face": "(001)", "cells_in_the_ending": 1, "outer_planes_before_relaxing": "S, Ba at 0.3 Å, ZrS₂ at 2.6 Å", "on_the_relaxed_bare_face": "each element's outermost atom lies at a depth of 0.0 Å for S, 0.4 Å for Ba and 2.5 Å for Zr", "hse06_gap_eV": 1.36, "r2scan_rvv10_gap_without_spin_orbit_coupling_eV": 0.9, "spin_orbit_coupling_included": true, "bare_ionisation_energy_eV": 4.93, "bare_electron_affinity_eV": 3.57}, "film": {"formula": "Ni3B", "space_group": "Pnma", "lattice_lengths_A": [5.139, 6.54, 4.328], "face": "(001)", "cells_in_the_ending": 1, "outer_planes_before_relaxing": "NiB, Ni₂ at 0.4 Å, Ni₃ at 1.3 Å, B at 1.6 Å", "on_the_relaxed_bare_face": "each element's outermost atom lies at a depth of 0.0 Å for B and 0.2 Å for Ni", "note": "The lattice lengths are the unstrained crystal's, and the bare levels the strained film's.", "bare_work_function_eV": 5.16}, "fit": "3 cells of Ni₃B(001) on 4 of Ba₂ZrS₄(001), with [100] along [010], in 98.3 Å² and 228 atoms; the film is strained by +1.1% and −3.5% in the plane and +1.8% along its normal", "values": {"electron_barrier_eV": -0.67, "hole_barrier_eV": 2.03, "work_of_separation_J_per_m2": 1.63, "shortest_distance_across_A": 2.13, "interface_dipole_eV": 2.26}, "standard_errors": {"electron_barrier_eV": 0.67, "hole_barrier_eV": 0.67, "interface_dipole_eV": 0.67}, "definitions": {"electron_barrier_eV": "The substrate's conduction edge less the Fermi level.", "hole_barrier_eV": "The Fermi level less the substrate's valence edge.", "work_of_separation_J_per_m2": "The energy to part the interface into two relaxed slabs, with the film still strained.", "shortest_distance_across_A": "The shortest distance between an atom of the substrate and one of the film.", "interface_dipole_eV": "How far joining raises the film's levels against the substrate's, from where a common vacuum level puts them.", "standard_errors": "Rough allowances for tied endings, a field in a slab, charge in r²SCAN's bands or a semimetal's gap on the k-mesh. They aren't statistical, and leave out the method's own error."}, "search": ["the learned potential PET-MAD, with D3's dispersion, relaxed 30 placings of 3 pairs of endings, and has a work of separation of 1.75 J/m² for this one", "Ba₂ZrS₄ ends, before relaxing and in one cell of its face, in S, Ba at 0.3 Å, ZrS₂ at 2.6 Å", "Ni₃B ends, before relaxing and in one cell of its face, in NiB, Ni₂ at 0.4 Å, Ni₃ at 1.3 Å, B at 1.6 Å"], "other_endings": ["in the same DFT with Ni₃B ending in Ni₃, B at 0.4 Å, NiB at 1.1 Å, Ni₂ at 1.3 Å, which ranks 0.05 J/m² behind: electron barrier −0.42 eV, hole barrier 1.79 eV, dipole +1.66 eV and work of separation 1.82 J/m², with a bare work function of 4.80 eV for Ni₃B and Ni–S nearest across (its joined cell's furthest atom, of S, moved 0.47 Å; less sure, for charge in r²SCAN's own bands and a negative barrier)", "in the same DFT with Ni₃B ending in B, NiB at 0.7 Å, Ni₂ at 0.9 Å, Ni₃ at 1.8 Å, which ranks 0.38 J/m² behind: electron barrier −0.81 eV, hole barrier 2.18 eV, dipole +2.60 eV and work of separation 1.50 J/m², with a bare work function of 5.35 eV for Ni₃B and B–S nearest across (its joined cell's furthest atom, of S, moved 0.59 Å; less sure, for charge in r²SCAN's own bands and a negative barrier)"], "bonding": "shortest distance across 2.13 Å (Ni–S, the film's atom first); contacts within 1.17 times their covalent radii and 0.7 Å of both atoms' shortest: Ni–S 10.2 per nm² at 2.13–2.43 Å, B–Ba 2.0 per nm² at 2.86 Å, Ni–Ba 6.1 per nm² at 3.28–3.60 Å", "structure": {"cell_A": [[4.958, 0.0, 0.0], [0.0, 19.834, 0.0], [0.0, 0.0, 48.0]], "symbols": "S Ba Zr S S Ba S S Ba Zr S S Ba S S Ba Zr S S Ba S S Ba Zr S S Ba S S Ba Zr S S Ba S S Ba Zr S S Ba S S Ba Zr S S Ba S S Ba Zr S S Ba S S Ba Zr S S Ba S S Ba Zr S S Ba S S Ba Zr S S Ba S S Ba Zr S S Ba S B Ni Ni Ni Ni Ni Ni B B Ni Ni Ni Ni Ni Ni B B Ni Ni Ni Ni Ni Ni B B Ni Ni Ni Ni Ni Ni B B Ni Ni Ni Ni Ni Ni B B Ni Ni Ni Ni Ni Ni B B Ni Ni Ni Ni Ni Ni B B Ni Ni Ni Ni Ni Ni B B Ni Ni Ni Ni Ni Ni B B Ni Ni Ni Ni Ni Ni B B Ni Ni Ni Ni Ni Ni B B Ni Ni Ni Ni Ni Ni B B Ni Ni Ni Ni Ni Ni B B Ni Ni Ni Ni Ni Ni B B Ni Ni Ni Ni Ni Ni B B Ni Ni Ni Ni Ni Ni B B Ni Ni Ni Ni Ni Ni B B Ni Ni Ni Ni Ni Ni B", "substrate_atoms": 84, "positions_from_the_learned_potential_A": [[4.95, 4.95, 6.6], [2.49, 2.48, 7.03], [0.0, 4.96, 9.14], [2.48, 4.96, 9.17], [0.01, 2.48, 9.17], [2.48, 2.48, 11.41], [0.0, 0.0, 11.75], [2.48, 2.48, 14.48], [0.0, 0.0, 14.82], [2.48, 2.48, 17.05], [4.96, 2.48, 17.05], [2.48, 4.96, 17.05], [4.96, 4.96, 19.29], [2.48, 2.48, 19.63], [4.96, 4.96, 22.36], [2.48, 2.48, 22.7], [4.94, 19.78, 24.89], [2.46, 0.03, 24.94], [0.13, 2.5, 25.08], [2.74, 2.38, 27.12], [4.72, 19.41, 27.53], [4.95, 9.91, 6.6], [2.49, 7.44, 7.03], [0.0, 9.91, 9.14], [2.48, 9.91, 9.17], [0.01, 7.44, 9.17], [2.48, 7.44, 11.41], [0.0, 4.96, 11.75], [2.48, 7.44, 14.48], [0.0, 4.96, 14.82], [2.48, 7.44, 17.05], [4.96, 7.44, 17.05], [2.48, 9.92, 17.05], [4.96, 9.92, 19.29], [2.48, 7.44, 19.63], [4.96, 9.92, 22.36], [2.48, 7.44, 22.7], [0.1, 4.96, 24.78], [2.59, 4.96, 25.11], [0.13, 7.42, 25.08], [2.75, 7.53, 27.12], [0.54, 4.98, 28.22], [4.95, 14.87, 6.6], [2.49, 12.39, 7.03], [0.0, 14.87, 9.14], [2.48, 14.87, 9.17], [0.01, 12.39, 9.17], [2.48, 12.4, 11.41], [0.0, 9.92, 11.75], [2.48, 12.4, 14.48], [0.0, 9.92, 14.82], [2.48, 12.4, 17.05], [4.96, 12.4, 17.05], [2.48, 14.88, 17.05], [4.96, 14.88, 19.29], [2.48, 12.4, 19.63], [4.96, 14.88, 22.36], [2.48, 12.4, 22.7], [4.94, 9.96, 24.88], [2.45, 9.89, 24.94], [4.92, 12.41, 24.87], [2.31, 12.5, 27.09], [4.71, 10.36, 27.54], [4.95, 19.83, 6.6], [2.49, 17.35, 7.03], [0.0, 19.83, 9.14], [2.48, 19.83, 9.17], [0.01, 17.35, 9.17], [2.48, 17.35, 11.41], [0.0, 14.88, 11.75], [2.48, 17.35, 14.48], [0.0, 14.88, 14.82], [2.48, 17.35, 17.05], [4.96, 17.35, 17.05], [2.48, 19.83, 17.05], [4.96, 19.83, 19.29], [2.48, 17.35, 19.63], [4.96, 19.83, 22.36], [2.48, 17.35, 22.7], [4.92, 14.87, 24.85], [2.44, 14.87, 24.9], [4.92, 17.34, 24.87], [2.34, 17.26, 27.08], [4.88, 14.89, 27.48], [0.81, 11.59, 41.4], [3.46, 8.29, 41.21], [2.2, 12.85, 41.19], [2.2, 10.33, 41.19], [4.65, 12.87, 40.57], [4.65, 10.31, 40.57], [1.17, 8.29, 40.34], [3.21, 11.59, 40.0], [4.36, 8.28, 39.53], [1.38, 11.59, 39.19], [2.87, 7.03, 39.04], [2.87, 9.54, 39.04], [0.37, 7.03, 38.28], [0.36, 9.54, 38.28], [3.86, 11.59, 38.13], [1.84, 8.28, 37.82], [0.69, 11.59, 37.32], [3.63, 8.29, 36.97], [2.17, 12.84, 36.86], [2.17, 10.34, 36.86], [4.66, 12.84, 36.07], [4.66, 10.34, 36.07], [1.15, 8.29, 35.96], [3.18, 11.59, 35.62], [4.33, 8.29, 35.11], [1.4, 11.59, 34.78], [2.85, 7.04, 34.66], [2.85, 9.53, 34.66], [0.37, 7.05, 33.89], [0.37, 9.54, 33.87], [3.88, 11.6, 33.76], [1.85, 8.29, 33.44], [0.7, 11.6, 32.91], [3.63, 8.29, 32.6], [2.19, 12.84, 32.45], [2.19, 10.36, 32.45], [4.66, 12.84, 31.62], [4.65, 10.35, 31.68], [1.11, 8.3, 31.57], [3.16, 11.58, 31.15], [4.31, 8.28, 30.72], [1.39, 11.6, 30.38], [2.88, 7.02, 30.3], [2.86, 9.56, 30.21], [0.32, 6.94, 29.47], [0.32, 9.49, 29.43], [4.08, 11.56, 29.41], [1.65, 8.24, 29.64], [0.81, 4.98, 41.4], [3.46, 1.67, 41.21], [2.2, 6.24, 41.19], [2.2, 3.72, 41.19], [4.65, 6.26, 40.57], [4.65, 3.7, 40.57], [1.17, 1.67, 40.34], [3.21, 4.98, 40.0], [4.36, 1.67, 39.53], [1.38, 4.98, 39.19], [2.87, 0.42, 39.04], [2.87, 2.93, 39.04], [0.37, 0.42, 38.28], [0.36, 2.93, 38.28], [3.86, 4.98, 38.13], [1.84, 1.67, 37.82], [0.69, 4.98, 37.32], [3.63, 1.68, 36.97], [2.17, 6.23, 36.86], [2.17, 3.73, 36.86], [4.66, 6.23, 36.07], [4.66, 3.73, 36.07], [1.15, 1.67, 35.96], [3.18, 4.98, 35.62], [4.33, 1.67, 35.11], [1.4, 4.98, 34.78], [2.85, 0.43, 34.66], [2.85, 2.92, 34.66], [0.37, 0.42, 33.88], [0.37, 2.91, 33.89], [3.87, 4.98, 33.77], [1.85, 1.67, 33.44], [0.7, 4.97, 32.94], [3.63, 1.67, 32.6], [2.16, 6.23, 32.49], [2.16, 3.73, 32.48], [4.66, 6.22, 31.72], [4.66, 3.73, 31.71], [1.11, 1.66, 31.57], [3.17, 4.98, 31.29], [4.31, 1.68, 30.72], [1.44, 4.98, 30.36], [2.86, 0.39, 30.22], [2.88, 2.94, 30.3], [0.32, 0.46, 29.43], [0.32, 3.02, 29.46], [3.75, 4.98, 29.42], [1.65, 1.71, 29.65], [0.81, 18.2, 41.4], [3.46, 14.9, 41.21], [2.2, 19.46, 41.19], [2.2, 16.94, 41.19], [4.65, 19.48, 40.57], [4.65, 16.92, 40.57], [1.17, 14.9, 40.34], [3.21, 18.2, 40.0], [4.36, 14.9, 39.53], [1.38, 18.2, 39.19], [2.87, 13.64, 39.04], [2.87, 16.15, 39.04], [0.37, 13.64, 38.28], [0.36, 16.15, 38.28], [3.86, 18.2, 38.13], [1.84, 14.9, 37.82], [0.69, 18.2, 37.32], [3.63, 14.9, 36.97], [2.17, 19.45, 36.86], [2.17, 16.95, 36.86], [4.66, 19.45, 36.07], [4.66, 16.95, 36.07], [1.15, 14.9, 35.96], [3.18, 18.2, 35.62], [4.33, 14.9, 35.11], [1.4, 18.2, 34.78], [2.85, 13.65, 34.66], [2.85, 16.15, 34.66], [0.37, 13.65, 33.86], [0.37, 16.15, 33.86], [3.88, 18.2, 33.76], [1.85, 14.9, 33.41], [0.7, 18.18, 32.91], [3.64, 14.89, 32.6], [2.18, 19.43, 32.45], [2.19, 16.95, 32.45], [4.66, 19.45, 31.68], [4.66, 16.95, 31.62], [1.14, 14.9, 31.52], [3.16, 18.21, 31.15], [4.28, 14.9, 30.75], [1.39, 18.19, 30.38], [2.86, 13.59, 30.2], [2.86, 16.2, 30.2], [0.25, 13.67, 29.38], [0.25, 16.12, 29.37], [4.07, 18.23, 29.41], [1.71, 14.9, 29.53]], "relaxed_positions_A": [[4.95, 4.95, 6.6], [2.49, 2.48, 7.03], [0.0, 4.96, 9.14], [2.48, 4.96, 9.17], [0.01, 2.48, 9.17], [2.48, 2.48, 11.41], [0.0, 0.0, 11.75], [2.48, 2.48, 14.48], [0.0, 0.0, 14.82], [2.48, 2.48, 17.05], [4.96, 2.48, 17.05], [2.48, 4.96, 17.05], [4.96, 4.96, 19.29], [2.48, 2.48, 19.63], [4.96, 4.96, 22.36], [2.48, 2.48, 22.7], [4.94, 19.8, 24.9], [2.46, 0.01, 24.92], [0.12, 2.5, 25.08], [2.71, 2.39, 27.08], [4.71, 19.44, 27.54], [4.95, 9.91, 6.6], [2.49, 7.44, 7.03], [0.0, 9.91, 9.14], [2.48, 9.91, 9.17], [0.01, 7.44, 9.17], [2.48, 7.44, 11.41], [0.0, 4.96, 11.75], [2.48, 7.44, 14.48], [0.0, 4.96, 14.82], [2.48, 7.44, 17.05], [4.96, 7.44, 17.05], [2.48, 9.92, 17.05], [4.96, 9.92, 19.29], [2.48, 7.44, 19.63], [4.96, 9.92, 22.36], [2.48, 7.44, 22.7], [0.11, 4.96, 24.78], [2.59, 4.96, 25.08], [0.12, 7.42, 25.08], [2.71, 7.53, 27.08], [0.52, 4.97, 28.17], [4.95, 14.87, 6.6], [2.49, 12.39, 7.03], [0.0, 14.87, 9.14], [2.48, 14.87, 9.17], [0.01, 12.39, 9.17], [2.48, 12.4, 11.41], [0.0, 9.92, 11.75], [2.48, 12.4, 14.48], [0.0, 9.92, 14.82], [2.48, 12.4, 17.05], [4.96, 12.4, 17.05], [2.48, 14.88, 17.05], [4.96, 14.88, 19.29], [2.48, 12.4, 19.63], [4.96, 14.88, 22.36], [2.48, 12.4, 22.7], [4.94, 9.96, 24.9], [2.46, 9.91, 24.92], [4.91, 12.41, 24.86], [2.3, 12.5, 27.06], [4.7, 10.33, 27.54], [4.95, 19.83, 6.6], [2.49, 17.35, 7.03], [0.0, 19.83, 9.14], [2.48, 19.83, 9.17], [0.01, 17.35, 9.17], [2.48, 17.35, 11.41], [0.0, 14.88, 11.75], [2.48, 17.35, 14.48], [0.0, 14.88, 14.82], [2.48, 17.35, 17.05], [4.96, 17.35, 17.05], [2.48, 19.83, 17.05], [4.96, 19.83, 19.29], [2.48, 17.35, 19.63], [4.96, 19.83, 22.36], [2.48, 17.35, 22.7], [4.91, 14.88, 24.86], [2.43, 14.88, 24.88], [4.91, 17.34, 24.87], [2.31, 17.26, 27.06], [4.85, 14.89, 27.5], [0.83, 11.59, 41.42], [3.48, 8.28, 41.24], [2.21, 12.85, 41.22], [2.21, 10.33, 41.22], [4.66, 12.86, 40.6], [4.66, 10.31, 40.6], [1.19, 8.28, 40.36], [3.22, 11.59, 40.03], [4.37, 8.28, 39.56], [1.4, 11.59, 39.21], [2.89, 7.03, 39.06], [2.89, 9.53, 39.06], [0.38, 7.03, 38.31], [0.38, 9.53, 38.31], [3.88, 11.59, 38.16], [1.86, 8.28, 37.84], [0.71, 11.59, 37.35], [3.65, 8.28, 36.99], [2.19, 12.84, 36.88], [2.19, 10.34, 36.89], [4.68, 12.84, 36.1], [4.68, 10.34, 36.09], [1.17, 8.28, 35.98], [3.2, 11.59, 35.65], [4.35, 8.28, 35.13], [1.41, 11.59, 34.8], [2.86, 7.03, 34.69], [2.86, 9.53, 34.69], [0.38, 7.04, 33.91], [0.39, 9.53, 33.9], [3.9, 11.59, 33.78], [1.87, 8.28, 33.46], [0.72, 11.6, 32.93], [3.65, 8.29, 32.61], [2.2, 12.83, 32.47], [2.2, 10.36, 32.48], [4.67, 12.84, 31.65], [4.67, 10.35, 31.71], [1.13, 8.3, 31.59], [3.18, 11.58, 31.16], [4.33, 8.26, 30.72], [1.39, 11.59, 30.42], [2.87, 7.01, 30.31], [2.88, 9.55, 30.26], [0.35, 6.92, 29.49], [0.33, 9.5, 29.45], [4.08, 11.55, 29.41], [1.67, 8.25, 29.64], [0.83, 4.98, 41.42], [3.48, 1.67, 41.24], [2.21, 6.23, 41.22], [2.21, 3.72, 41.22], [4.66, 6.25, 40.6], [4.66, 3.7, 40.6], [1.19, 1.67, 40.36], [3.22, 4.97, 40.03], [4.37, 1.67, 39.56], [1.4, 4.98, 39.21], [2.89, 0.42, 39.06], [2.89, 2.92, 39.06], [0.38, 0.42, 38.31], [0.38, 2.92, 38.31], [3.88, 4.98, 38.16], [1.86, 1.67, 37.84], [0.71, 4.98, 37.35], [3.65, 1.67, 36.99], [2.19, 6.22, 36.88], [2.19, 3.73, 36.89], [4.68, 6.22, 36.1], [4.68, 3.73, 36.09], [1.17, 1.67, 35.98], [3.2, 4.98, 35.65], [4.35, 1.67, 35.13], [1.41, 4.98, 34.8], [2.86, 0.42, 34.69], [2.86, 2.92, 34.69], [0.39, 0.42, 33.9], [0.38, 2.91, 33.91], [3.88, 4.98, 33.78], [1.87, 1.67, 33.46], [0.71, 4.97, 32.96], [3.65, 1.66, 32.61], [2.17, 6.23, 32.51], [2.17, 3.72, 32.5], [4.66, 6.22, 31.73], [4.66, 3.73, 31.73], [1.13, 1.65, 31.6], [3.18, 4.98, 31.31], [4.33, 1.69, 30.72], [1.44, 4.98, 30.41], [2.88, 0.4, 30.26], [2.87, 2.94, 30.31], [0.33, 0.45, 29.45], [0.35, 3.03, 29.48], [3.78, 4.97, 29.46], [1.66, 1.7, 29.64], [0.83, 18.2, 41.42], [3.48, 14.89, 41.24], [2.21, 19.46, 41.22], [2.21, 16.94, 41.22], [4.66, 19.48, 40.6], [4.66, 16.92, 40.6], [1.19, 14.89, 40.36], [3.22, 18.2, 40.03], [4.37, 14.89, 39.56], [1.4, 18.2, 39.21], [2.89, 13.64, 39.06], [2.89, 16.15, 39.06], [0.38, 13.64, 38.31], [0.38, 16.15, 38.31], [3.88, 18.2, 38.16], [1.86, 14.89, 37.84], [0.71, 18.2, 37.35], [3.65, 14.89, 36.99], [2.19, 19.45, 36.88], [2.19, 16.95, 36.89], [4.68, 19.45, 36.1], [4.68, 16.95, 36.09], [1.17, 14.89, 35.98], [3.2, 18.2, 35.65], [4.35, 14.89, 35.13], [1.41, 18.2, 34.8], [2.86, 13.64, 34.69], [2.86, 16.14, 34.69], [0.38, 13.65, 33.88], [0.38, 16.14, 33.88], [3.9, 18.19, 33.78], [1.87, 14.89, 33.44], [0.72, 18.18, 32.93], [3.65, 14.89, 32.62], [2.2, 19.43, 32.48], [2.2, 16.95, 32.47], [4.67, 19.43, 31.7], [4.67, 16.95, 31.65], [1.15, 14.89, 31.56], [3.18, 18.2, 31.16], [4.3, 14.89, 30.76], [1.4, 18.19, 30.42], [2.85, 13.59, 30.23], [2.85, 16.2, 30.23], [0.26, 13.66, 29.4], [0.25, 16.12, 29.4], [4.08, 18.23, 29.41], [1.71, 14.89, 29.54]], "largest_force_eV_per_A": 0.026}, "notes_on_the_results": {"warnings": ["The Fermi level has reached r²SCAN's own conduction band, whose carriers hold it back, so the barriers are less sure. The edges are read just behind the relaxed atoms.", "A negative barrier's size isn't reliable, since the edges were corrected after the charge had settled, and the k-mesh misses the band's extremum. It means that there is little or no barrier, and that the other is about the gap.", "The crystals have begun to react or mix, and the values include that. These atoms have lost at least half of their shortest bonds to their own crystal, and are bonded to the other: 1 S of Ba₂ZrS₄ (from Zr to Ni)."]}, "run_times": ["structure search with the learned potential PET-MAD and D3 (228 atoms): 401 s on 16 vCPUs (AMD EPYC).", "r²SCAN+rVV10 potentials and edges of a bulk crystal in our DFT code (7 atoms): 7 s on 16 vCPUs (AMD EPYC).", "HSE06 band edges of a bulk crystal in our DFT code (7 atoms): 10 s on 16 vCPUs (AMD EPYC).", "r²SCAN+rVV10 relaxation of a slab in our DFT code, 7 runs (84 to 228 atoms): 71 to 4,101 s each on 16 vCPUs (Intel Xeon).", "r²SCAN+rVV10 single point of a slab in our DFT code, 3 runs (228 atoms): 377 to 783 s each on 60 vCPUs (AMD EPYC, Intel Xeon).", "r²SCAN+rVV10 single point of a slab in our DFT code, 4 runs (84 to 144 atoms): 169 to 483 s each on 16 vCPUs (Intel Xeon).", "r²SCAN+rVV10 relaxation of a slab in our DFT code, with no result as it stopped with an error, 2 runs: 1,738 to 2,285 s each on 16 vCPUs (Intel Xeon)."]}